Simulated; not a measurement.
{"material": "P6/mmm FeSn(10-10) on P4₂/mnm TiO₂(101)", "family": "metals on semiconductors and insulators", "design": {"substrate": "TiO2", "film": "FeSn", "fit": 1}, "method": "One abrupt interface between two stoichiometric slabs in vacuum, at 0 K, with the film strained to the substrate. Indices are on the axes of each space group's standard setting. Each crystal was relaxed beforehand in r²SCAN+rVV10 in VASP. The learned potential PET-MAD ranked its faces and endings, and with D3 chose the arrangement, and but for magnetic metals and some other magnets set the film's thinning and inner displacements and each slab's far face, which DFT holds as they are. r²SCAN+rVV10 in our DFT code (PAW, 480 eV, dipole correction) relaxed up to 6 Å on each side of the interface, and the same atoms of each slab alone, for up to three pairs of endings. The values are those of the pair with the highest work of separation less the cost of its two cuts, which is the potential's less what the bare slabs gain in DFT. Band edges are those of the unstrained bulk crystals in HSE06, plus any spin–orbit shift from r²SCAN in VASP, lined up by the atoms' potentials in each slab's middle, and followed to the interface along any field there.", "check_against_measurements": {"summary": "The barriers were compared with published measurements on 249 pairs, whatever face was measured and with a pair's two barriers related by its measured gap, and were 0.45 eV off for electrons and 0.53 for holes (root mean square), with the largest misses on wide gaps. Their differences between two substrates under one metal beat predicting none, though for electrons only narrowly without the gaps of over 5 eV, but those between two metals on one substrate didn't: they were 0.44 eV off against 0.38, though 70% of those measured at 0.2 eV or more had the right sign. The works were compared with those of 62 pairs, mostly from liquid drops on ceramics or glass and then raised by 28% (the median by which the solid metals' calculated surface energies exceed their liquids' measured surface tensions), and were 0.76 J/m² too high on average, most of all on nitrides, SiC and diamond, and their differences were worse than predicting none (1.04 against 0.54 J/m²). The dipole is unchecked. Where two metals' barriers were calculated to differ by 0.65 eV or more, the measured difference was typically a third of that, so a ranking of metals is the calculation's, and may not hold in real contacts. The 25 electron barriers that were calculated at 0.6 eV or less, with 1.5 eV or more for holes, were 0.5 eV too low on average. About a fifth of the library was added after this comparison: most of its magnets, ordered alloys and semimetals, every crystal of over 24 atoms, and those with Pr, Nd or a noble gas. Eleven electron barriers with those metals, seven of them Cr's, were then 0.77 eV off, or 0.43 without Cr on BN, which was 2.2 eV too low. Three more were stopped unfinished.", "properties": {"electron barrier": {"bar": "missed, with an error in a change of substrate of 0.63 eV, against a bar of 0.40 and 1.31 for predicting no change", "least_change_taken_as_resolved": "0.65 eV"}, "hole barrier": {"bar": "missed, with an error in a change of substrate of 0.80 eV, against a bar of 0.40 and 1.71 for predicting no change", "least_change_taken_as_resolved": "0.8 eV"}}, "failed": {"a barrier's change between two metals on one substrate": "an error of 0.44 eV, against a bar of 0.40 and 0.38 for predicting no change", "work of separation": "an error in a change of 1.04 J/m², against a bar of 0.45 and 0.54 for predicting no change"}}, "known_limit": "Against measurements of liquid metals on crystals with a gap, this method's works of separation did worse than predicting no change. They are those of ideal, clean faces, and can be many times the measured ones, above all on diamond, SiC and nitrides.", "warnings": ["r²SCAN often makes a magnetic metal's moments too large, as it may FeSn's.", "Nothing tests how far the two crystals would react in time, or whether this interface could be grown. Other faces, endings or oxygen contents can give very different values."], "caution": "Some of these results are doubtful; see the notes after them.", "substrate": {"formula": "TiO2", "space_group": "P4_2/mnm", "lattice_lengths_A": [4.587, 4.587, 2.957], "face": "(101)", "cells_in_the_ending": 1, "outer_planes_before_relaxing": "O₂, Ti₂ at 0.8 Å, O₂ at 1.5 Å, O₂ at 2.5 Å", "on_the_relaxed_bare_face": "each element's outermost atom lies at a depth of 0.0 Å for O and 0.8 Å for Ti", "hse06_gap_eV": 3.37, "r2scan_rvv10_gap_without_spin_orbit_coupling_eV": 2.21, "spin_orbit_coupling_included": false, "bare_ionisation_energy_eV": 7.54, "bare_electron_affinity_eV": 4.16}, "film": {"formula": "FeSn", "space_group": "P6/mmm", "lattice_lengths_A": [5.29, 5.29, 4.48], "face": "(10-10)", "cells_in_the_ending": 1, "outer_planes_before_relaxing": "FeSn, Sn at 1.5 Å, Fe₂ at 2.3 Å", "on_the_relaxed_bare_face": "each element's outermost atom lies at a depth of 0.0 Å for Sn and 0.3 Å for Fe", "note": "The lattice lengths are the unstrained crystal's, and the bare levels the strained film's.", "bare_work_function_eV": 4.43}, "fit": "1 cell of FeSn(10-10) on 1 of TiO₂(101), with [0001] along [010], in 25.0 Å² and 66 atoms; the film is strained by +3.2% and +2.4% in the plane and −3.1% along its normal", "values": {"electron_barrier_eV": 0.46, "hole_barrier_eV": 2.92, "work_of_separation_J_per_m2": 1.23, "shortest_distance_across_A": 1.96, "interface_dipole_eV": -0.19}, "standard_errors": {"work_of_separation_J_per_m2": 0.02, "electron_barrier_eV": 0.2, "hole_barrier_eV": 0.2, "interface_dipole_eV": 0.22}, "definitions": {"electron_barrier_eV": "The substrate's conduction edge less the Fermi level.", "hole_barrier_eV": "The Fermi level less the substrate's valence edge.", "work_of_separation_J_per_m2": "The energy to part the interface into two relaxed slabs, with the film still strained.", "shortest_distance_across_A": "The shortest distance between an atom of the substrate and one of the film.", "interface_dipole_eV": "How far joining raises the film's levels against the substrate's, from where a common vacuum level puts them.", "standard_errors": "Rough allowances for tied endings, a field in a slab, charge in r²SCAN's bands or a semimetal's gap on the k-mesh. They aren't statistical, and leave out the method's own error."}, "search": ["the learned potential PET-MAD, with D3's dispersion, relaxed 32 placings of 2 pairs of endings, and has a work of separation of 1.65 J/m² for this one", "TiO₂ ends, before relaxing and in one cell of its face, in O₂, Ti₂ at 0.8 Å, O₂ at 1.5 Å, O₂ at 2.5 Å", "FeSn ends, before relaxing and in one cell of its face, in FeSn, Sn at 1.5 Å, Fe₂ at 2.3 Å", "the potential has no spin, and was given Cr in place of Fe", "in the search, magnetic FeSn kept its bulk's structure throughout"], "other_endings": ["in the same DFT with FeSn ending in Sn, Fe₂ at 0.8 Å, Sn at 1.5 Å, which ranks 0.04 J/m² behind: electron barrier 0.45 eV, hole barrier 2.93 eV, dipole −0.37 eV and work of separation 1.28 J/m², with a bare work function of 4.24 eV for FeSn and Fe–O nearest across (its joined cell's furthest atom, of Sn, moved 0.44 Å; less sure, for charge in r²SCAN's own bands)", "another pair of endings ties with the first, in this ranking or in the potential's alone, so its values could have come first"], "bonding": "shortest distance across 1.96 Å (Fe–O, the film's atom first); contacts within 1.17 times their covalent radii and 0.7 Å of both atoms' shortest: Fe–O 4.0 per nm² at 1.96 Å, Sn–O 4.0 per nm² at 2.28 Å, Sn–Ti 4.0 per nm² at 2.87 Å", "magnetism": ["bulk FeSn is ferromagnetic, with 2.5 µB on Fe and 2.4 µB for each formula unit, which came lowest from 10 collinear starts in VASP's r²SCAN before it was relaxed, by 7 meV for each magnetic atom; longer and non-collinear orders weren't tried, and the real crystal's may differ", "in our DFT code's spheres, which differ from VASP's, its magnetic atoms nearest the interface have 2.5 µB on Fe, against 2.8 µB on Fe at the bare face; inside the slab they have 2.6 µB on Fe", "with spins started as in the bulk, the joined cell has 22.8 µB, and its parts 22.6"], "moments_of_the_structures_atoms_bohr_magnetons": [-0.0, -0.0, 0.0, 0.0, -0.0, -0.0, -0.0, -0.0, 0.0, 0.0, -0.0, -0.0, -0.0, -0.0, 0.0, 0.0, -0.0, -0.0, -0.0, -0.0, 0.0, 0.0, -0.0, -0.0, -0.0, -0.0, 0.0, 0.0, -0.0, -0.0, -0.0, -0.0, 0.01, 0.01, -0.0, -0.0, -0.0, -0.0, 0.02, 0.01, 0.0, -0.0, -0.0, -0.0, 0.05, 0.0, -0.01, 0.02, -0.05, 2.89, 2.89, -0.04, 2.69, -0.08, -0.05, 2.61, 2.61, -0.06, 2.65, -0.1, -0.06, 2.59, 2.59, -0.05, 2.53, -0.03], "structure": {"cell_A": [[4.587, 0.0, 0.0], [0.0, 5.458, 0.0], [0.0, 0.0, 46.08]], "symbols": "O O Ti Ti O O O O Ti Ti O O O O Ti Ti O O O O Ti Ti O O O O Ti Ti O O O O Ti Ti O O O O Ti Ti O O O O Ti Ti O O Sn Fe Fe Sn Fe Sn Sn Fe Fe Sn Fe Sn Sn Fe Fe Sn Fe Sn", "substrate_atoms": 48, "positions_from_the_learned_potential_A": [[1.33, 4.52, 6.84], [0.96, 1.8, 6.84], [0.23, 0.34, 7.64], [2.07, 3.07, 7.64], [3.2, 1.43, 8.28], [3.68, 4.16, 8.28], [1.37, 2.94, 9.32], [0.92, 0.21, 9.32], [4.48, 4.09, 9.99], [2.4, 1.36, 10.0], [3.21, 5.3, 10.79], [3.67, 2.57, 10.79], [1.4, 1.35, 11.75], [0.89, 4.08, 11.76], [0.0, 2.55, 12.52], [2.29, 5.28, 12.52], [3.19, 3.73, 13.28], [3.69, 1.0, 13.28], [1.4, 5.24, 14.25], [0.9, 2.51, 14.25], [0.0, 0.95, 15.01], [2.29, 3.68, 15.01], [3.19, 2.12, 15.76], [3.69, 4.85, 15.76], [1.4, 3.63, 16.74], [0.9, 0.91, 16.74], [0.0, 4.81, 17.49], [2.29, 2.08, 17.49], [3.19, 0.52, 18.25], [3.69, 3.25, 18.25], [1.4, 2.03, 19.22], [0.9, 4.76, 19.22], [0.0, 3.2, 19.98], [2.29, 0.48, 19.98], [3.19, 4.38, 20.78], [3.69, 1.65, 20.77], [1.39, 0.43, 21.74], [0.89, 3.16, 21.75], [0.02, 1.61, 22.45], [2.26, 4.36, 22.45], [3.19, 2.77, 23.25], [3.67, 0.05, 23.22], [1.44, 4.3, 24.28], [0.87, 1.57, 24.24], [0.0, 5.33, 24.85], [2.38, 2.58, 24.88], [3.12, 1.19, 25.76], [3.75, 3.85, 25.79], [2.32, 1.2, 39.24], [0.02, 5.3, 38.5], [0.02, 2.57, 38.5], [2.32, 3.93, 37.76], [0.02, 3.93, 36.28], [0.02, 1.2, 36.28], [2.32, 3.93, 34.8], [0.02, 2.57, 34.06], [0.02, 5.3, 34.06], [2.32, 1.2, 33.32], [0.02, 1.2, 31.84], [0.02, 3.93, 31.84], [2.32, 1.2, 30.36], [0.02, 5.3, 29.62], [0.02, 2.57, 29.62], [2.32, 3.93, 28.88], [0.02, 3.93, 27.4], [0.02, 1.2, 27.4]], "relaxed_positions_A": [[1.33, 4.52, 6.84], [0.96, 1.8, 6.84], [0.23, 0.34, 7.64], [2.07, 3.07, 7.64], [3.2, 1.43, 8.28], [3.68, 4.16, 8.28], [1.37, 2.94, 9.32], [0.92, 0.21, 9.32], [4.48, 4.09, 9.99], [2.4, 1.36, 10.0], [3.21, 5.3, 10.79], [3.67, 2.57, 10.79], [1.4, 1.35, 11.75], [0.89, 4.08, 11.76], [0.0, 2.55, 12.52], [2.29, 5.28, 12.52], [3.19, 3.73, 13.28], [3.69, 1.0, 13.28], [1.4, 5.24, 14.25], [0.9, 2.51, 14.25], [0.0, 0.95, 15.01], [2.29, 3.68, 15.01], [3.19, 2.12, 15.76], [3.69, 4.85, 15.76], [1.4, 3.63, 16.74], [0.9, 0.91, 16.74], [0.0, 4.81, 17.49], [2.29, 2.08, 17.49], [3.19, 0.52, 18.25], [3.69, 3.25, 18.25], [1.4, 2.03, 19.22], [0.9, 4.76, 19.22], [0.0, 3.2, 19.98], [2.29, 0.48, 19.98], [3.19, 4.38, 20.76], [3.69, 1.66, 20.74], [1.38, 0.42, 21.71], [0.9, 3.17, 21.73], [0.05, 1.6, 22.48], [2.25, 4.34, 22.46], [3.22, 2.78, 23.23], [3.66, 0.06, 23.2], [1.42, 4.29, 24.26], [0.94, 1.57, 24.17], [-0.08, 5.28, 24.85], [2.42, 2.58, 24.88], [3.24, 1.2, 25.73], [3.7, 3.89, 25.76], [2.26, 1.21, 39.28], [-0.03, 5.31, 38.54], [-0.03, 2.58, 38.54], [2.26, 3.94, 37.8], [-0.03, 3.94, 36.32], [-0.03, 1.21, 36.32], [2.26, 3.94, 34.84], [-0.03, 2.58, 34.1], [-0.03, 5.31, 34.1], [2.26, 1.21, 33.36], [-0.04, 1.21, 31.85], [-0.02, 3.94, 31.84], [2.26, 1.21, 30.32], [-0.04, 5.32, 29.62], [-0.05, 2.56, 29.61], [2.27, 3.95, 28.84], [-0.02, 3.93, 27.51], [0.28, 1.24, 27.33]], "largest_force_eV_per_A": 0.061}, "notes_on_the_results": {"warnings": ["The Fermi level has reached r²SCAN's own conduction band, whose carriers hold it back, so the barriers are less sure. The edges are read just behind the relaxed atoms.", "Real FeSn is an antiferromagnet, whose ferromagnetic layers alternate in direction."]}, "run_times": ["structure search with the learned potential PET-MAD and D3 (66 atoms): 150 s on 16 vCPUs (Intel Xeon).", "r²SCAN+rVV10 potentials and edges of a bulk crystal in our DFT code (6 atoms): 4 s on 16 vCPUs (AMD EPYC).", "HSE06 band edges of a bulk crystal in our DFT code (6 atoms): 6 s on 16 vCPUs (AMD EPYC).", "r²SCAN+rVV10 relaxation of a slab in our DFT code, 5 runs (18 to 66 atoms): 52 to 1,065 s each on 16 vCPUs (AMD EPYC, Intel Xeon).", "r²SCAN+rVV10 single point of a slab in our DFT code, 5 runs (18 to 66 atoms): 39 to 520 s each on 16 vCPUs (AMD EPYC, Intel Xeon)."]}